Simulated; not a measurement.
{"series": "Wet etching by H₂O₂ with HF, as an oxidant, with 3 further water molecules: M(OH)₃–M′H₃", "what_changes": "the elements M and M′", "about": "These values are gathered from the members' own records, and the series may have further members that aren't given here. A pair of members is compared in the methods that have both. The methods disagree on it if two put it in opposite orders, each by more than any stated margin, and it's otherwise too close to tell if one is within that margin. Signs are counted likewise. A percentage is null where the mean size is within the margin. Agreement between methods doesn't show that they're right.", "quantities": [{"quantity": "the free-energy barrier at 25 °C, in kJ/mol, as the largest rise from the separate reactants, their complex or an intermediate", "methods_and_checks": ["Each cluster is a free molecule, whose name gives the bond that breaks after a dash, or as atoms 1 and 2 of its SMILES, and one step's rate isn't a film's etch rate. The functionals' values are def2-TZVPD single points by PySCF 2.15.1, in SMD water unless another continuum is named, on B3LYP-D4's structures, which a learned potential proposed, and with B3LYP-D4's vibrations. Any CCSD(T) is Psi4 1.11's DLPNO, with MP2's correction to the basis limit and ωB97M-V's solvation. The separate reactants are the cluster alone, and the etchant with its waters, each at 1 mol/L but for water, which is pure. Every method's barrier is along the path whose top is the lowest found by ωB97M-V, though it may start from a minimum beside that path, and every method's highest free energy is on that same path, which needn't be the lowest by the other methods. These calculations missed their check against measurements. ωB97M-V's barriers are 13 kJ/mol (17%) off on average for molecules in water, and order 49 of 53 clearly different pairs rightly, but its differences are about as far off as the measured ones are large. Against films' etch rates it's 27 kJ/mol (30%) off for Si, Ge and their compounds, and 44 (54%) too low for metals' oxides. It orders only 24 of 35 clear pairs of films rightly, and wrongly makes nitride faster than silica in dilute HF, and Ge slower than Si in H₂O₂.", "In our oxidations by peroxides, ωB97M-V is on average 14 kJ/mol (about 12% of the barrier) above CCSD(T) at 100 highest saddles whose O–O is over 1.7 Å, by up to 49, but on average level with it at 292 shorter ones. So a barrier with a long O–O is probably too high, and its choice between two mechanisms with unlike O–O lengths is unreliable.", "The products' complex is the lowest oxidised form that was found, which may lie further steps beyond the last saddle.", "The etchant's parts start together, and the cost of bringing them together from a dilute bath is left out."], "members": [{"member": "Si(OH)₃–SiH₃", "note": "Oxidation in several steps. Its zero leaves out the coming together of HF and H₂O₂ from a dilute bath, whose free energy is +10 kJ/mol by ωB97M-V at 1 mol/L, from three waters round each.", "ωB97M-V": 98.6, "PBE0-D3(BJ)": 79.5, "r²SCAN-D4": 54.5, "LC-ωPBE-D3(BJ)": 118.4, "ωB97M-V in C-PCM": 98.6}, {"member": "Si(OH)₃–GeH₃", "note": "Oxidation in several steps. Its zero leaves out the coming together of HF and H₂O₂ from a dilute bath, whose free energy is +10 kJ/mol by ωB97M-V at 1 mol/L, from three waters round each.", "ωB97M-V": 101.5, "PBE0-D3(BJ)": 80.0, "r²SCAN-D4": 53.7, "LC-ωPBE-D3(BJ)": 115.0, "ωB97M-V in C-PCM": 104.5}, {"member": "Ge(OH)₃–SiH₃", "note": "Oxidation in several steps. Its zero leaves out the coming together of HF and H₂O₂ from a dilute bath, whose free energy is +10 kJ/mol by ωB97M-V at 1 mol/L, from three waters round each.", "ωB97M-V": 84.6, "PBE0-D3(BJ)": 68.4, "r²SCAN-D4": 35.6, "LC-ωPBE-D3(BJ)": 101.3, "ωB97M-V in C-PCM": 89.0}, {"member": "Ge(OH)₃–GeH₃", "note": "Oxidation in several steps. Its zero leaves out the coming together of HF and H₂O₂ from a dilute bath, whose free energy is +10 kJ/mol by ωB97M-V at 1 mol/L, from three waters round each. Its record lists a doubt.", "ωB97M-V": 125.8, "LC-ωPBE-D3(BJ)": 166.8, "ωB97M-V in C-PCM": 114.1}]}, {"quantity": "the path's highest free energy above the separate reactants at 25 °C, in kJ/mol", "methods_and_checks": ["Each cluster is a free molecule, whose name gives the bond that breaks after a dash, or as atoms 1 and 2 of its SMILES, and one step's rate isn't a film's etch rate. The functionals' values are def2-TZVPD single points by PySCF 2.15.1, in SMD water unless another continuum is named, on B3LYP-D4's structures, which a learned potential proposed, and with B3LYP-D4's vibrations. Any CCSD(T) is Psi4 1.11's DLPNO, with MP2's correction to the basis limit and ωB97M-V's solvation. The separate reactants are the cluster alone, and the etchant with its waters, each at 1 mol/L but for water, which is pure. Every method's barrier is along the path whose top is the lowest found by ωB97M-V, though it may start from a minimum beside that path, and every method's highest free energy is on that same path, which needn't be the lowest by the other methods. These calculations missed their check against measurements. ωB97M-V's barriers are 13 kJ/mol (17%) off on average for molecules in water, and order 49 of 53 clearly different pairs rightly, but its differences are about as far off as the measured ones are large. Against films' etch rates it's 27 kJ/mol (30%) off for Si, Ge and their compounds, and 44 (54%) too low for metals' oxides. It orders only 24 of 35 clear pairs of films rightly, and wrongly makes nitride faster than silica in dilute HF, and Ge slower than Si in H₂O₂.", "In our oxidations by peroxides, ωB97M-V is on average 14 kJ/mol (about 12% of the barrier) above CCSD(T) at 100 highest saddles whose O–O is over 1.7 Å, by up to 49, but on average level with it at 292 shorter ones. So a barrier with a long O–O is probably too high, and its choice between two mechanisms with unlike O–O lengths is unreliable.", "The products' complex is the lowest oxidised form that was found, which may lie further steps beyond the last saddle.", "The etchant's parts start together, and the cost of bringing them together from a dilute bath is left out."], "members": [{"member": "Si(OH)₃–SiH₃", "ωB97M-V": 98.6, "PBE0-D3(BJ)": 79.5, "r²SCAN-D4": 54.5, "LC-ωPBE-D3(BJ)": 118.4, "ωB97M-V in C-PCM": 98.6}, {"member": "Si(OH)₃–GeH₃", "ωB97M-V": 101.5, "PBE0-D3(BJ)": 80.0, "r²SCAN-D4": 53.7, "LC-ωPBE-D3(BJ)": 115.0, "ωB97M-V in C-PCM": 104.5}, {"member": "Ge(OH)₃–SiH₃", "ωB97M-V": 48.9, "PBE0-D3(BJ)": 56.1, "r²SCAN-D4": 35.6, "LC-ωPBE-D3(BJ)": 101.0, "ωB97M-V in C-PCM": 56.5}, {"member": "Ge(OH)₃–GeH₃", "ωB97M-V": 125.8, "LC-ωPBE-D3(BJ)": 166.8, "ωB97M-V in C-PCM": 114.1}]}]}